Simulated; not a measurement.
{"formula": "Sc6Mg2CS", "space_group": "Fm-3m", "property": "magnetic ground state among collinear orders", "method": {"name": "r²SCAN", "program": "dft", "known_error": "On metals with no moment on V to Ni or in an f shell in our tests, it told rightly whether a magnet has a net moment or is an antiferromagnet in 4 of 7, gave moments to 7 of 18 that have no magnetic order, and made weak magnets' moments several times too large. Its competing phases and elements may have used any of our builds. Put on one zero, their energies agreed within 0.13 meV per atom in nine of ten, but about one magnetic run in fifty ended in another state."}, "notes": ["The moments are spins alone, and a site's is that within a sphere whose radius is about 0.4 of its atom's shortest bond."], "caution": "Some of these results are doubtful; see the notes after them.", "values": {"magnetic_order": "ferromagnetic", "kind_of_order_is_decided_in_this_method": false, "net_moment_μB_per_formula_unit": 0.57, "magnetisation_T": 0.031, "site_moments_μB": {"Sc": 0.04, "Mg": 0.03}, "spin_polarisation_at_fermi_level_percent": -25}, "structure": {"cell": {"a": 9.498}, "sites": [["Sc", "24e", 0.236, 0, 0], ["Mg", "8c", 0.25, 0.25, 0.25], ["C", "4a", 0, 0, 0], ["S", "4b", 0.5, 0.5, 0.5]], "relaxed_in": "r²SCAN", "starting_structure": "a guess, made by putting other elements into another crystal's structure, and relaxing or resizing it with learned potentials"}, "ground_state": {"method": "r²SCAN", "program": "dft", "energy_above_hull_meV_per_atom": 2}, "notes_on_the_results": {"notes": ["The polarisation is averaged over about 0.1 eV, and is negative since it favours the minority spin.", "The magnetic order is undecided, since a rougher run with opposed spins, which are slight within the atomic spheres, ended near or below parallel spins and wasn't followed up. The values are for the lowest of the other states. The pairs that S bridges at over 140° are Sc–S–Sc at 5.02 Å (180°). DFT often gives a metal weak moments that the real one lacks, so this one's may not be real.", "No state is clearly lower than this one, of those found from seven collinear starts. One rougher run, whose opposed spins are slight within the atomic spheres, ended 0.9 meV per Sc below parallel spins, and isn't counted among the other states."]}}